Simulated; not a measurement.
{"series": "Selective deposition: each precursor on a layer of aniline on bare Ta(110)", "what_changes": "the precursor", "about": "These values are gathered from the members' own records, and the series may have further members that aren't given here. A pair of members is compared in the methods that have both. The methods disagree on it if two put it in opposite orders, each by more than any stated margin, and it's otherwise too close to tell if one is within that margin. Signs are counted likewise. A percentage is null where the mean size is within the margin. Agreement between methods doesn't show that they're right.", "quantities": [{"quantity": "the whole precursor's adsorption energy on the full layer, in eV", "methods_and_checks": ["Plane-wave PAW DFT on slabs in the DFT code. Learned potentials proposed the structures, r²SCAN+rVV10 converged them, and any other method is a single point on those. Energies have no zero-point terms. Each member has the fastest of its searched reactions, by transition-state theory at 250 °C and 10 Pa, so the sort can change along the series. A product can fall back until its by-product leaves, or until a further step uses it up, which is assumed to take a second. An H atom that splits off an arriving molecule on a metal is assumed not to return. The layer is one packing in a small periodic cell, on an ideal slab, and a missing molecule repeats in every cell. A real layer has a range of gaps, and boundaries and dirt, and can spread aside to make room. A co-reactant can also change it, as by hydrolysing a silane's remaining ligands. So these numbers don't say whether a real film grows. No barrier in a layer has been checked against a measurement. Forty cases on layers were searched again, from another seed and with twice the effort. In r²SCAN+rVV10, 76 bound states moved by 0.06 eV on average (5% of the binding), and three were lower by 0.2 to 0.9 eV. 126 reactions' tops moved by 0.15 eV (13% of their mean distance from the gas's level): 12 were lower by 0.2 to 1.3 eV, and 14 higher by 0.2 to 1.0. So the fastest rate at 250 °C moved over a hundredfold on 17 of 75 faces. Both searches share their potentials and their rules for sites, and can miss the same path. These are calculated steps on ideal slabs, and no forecast of whether or where a film grows, even where the methods agree. A rule that we built on such steps called 22 of 50 published cases of selective deposition rightly (44%), where always saying “no selectivity” gets 25."], "members": [{"member": "Hf(NMe₂)₄ [tetrakis(dimethylamido)hafnium]", "r²SCAN+rVV10": -0.95, "rev-vdW-DF2": -0.8, "optB88-vdW": -1.09}, {"member": "HfCl₄ [hafnium tetrachloride]", "r²SCAN+rVV10": -1.0, "rev-vdW-DF2": -0.78, "optB88-vdW": -0.91}, {"member": "MoCl₅ [molybdenum pentachloride]", "note": "It's held by a transfer of charge, with no bond, and so this depends on its coverage.", "r²SCAN+rVV10": -2.49, "rev-vdW-DF2": -2.01, "optB88-vdW": -2.27}, {"member": "Ru(EtCp)₂ [bis(ethylcyclopentadienyl)ruthenium]", "r²SCAN+rVV10": -1.01, "rev-vdW-DF2": -0.88, "optB88-vdW": -1.16}, {"member": "Ru(tmm)(CO)₃ [tricarbonyl(trimethylenemethane)ruthenium]", "r²SCAN+rVV10": -0.62, "rev-vdW-DF2": -0.51, "optB88-vdW": -0.71}], "agreement": {"margin": 0.1, "all methods": {"on_each_member's_sign": {"agree": 5, "disagree": 0}, "on_each_pair's_order": {"agree": 7, "disagree": 0, "too_close_to_tell": 3}}, "rev-vdW-DF2 against r²SCAN+rVV10": {"on_each_member's_sign": {"agree": 5, "disagree": 0}, "on_each_pair's_order": {"agree": 7, "disagree": 0, "too_close_to_tell": 3}, "mean_difference": 0.218, "mean_absolute_difference_as_percent_of_the_mean_size": 18.0, "mean_absolute_difference_in_changes_between_members_as_percent_of_their_mean_size": 21.8}, "optB88-vdW against r²SCAN+rVV10": {"on_each_member's_sign": {"agree": 5, "disagree": 0}, "on_each_pair's_order": {"agree": 7, "disagree": 0, "too_close_to_tell": 3}, "mean_difference": -0.014, "mean_absolute_difference_as_percent_of_the_mean_size": 11.4, "mean_absolute_difference_in_changes_between_members_as_percent_of_their_mean_size": 25.5}}}, {"quantity": "the energy of the fastest reaction's top on the full layer, from the reactants, in eV", "methods_and_checks": ["Plane-wave PAW DFT on slabs in the DFT code. Learned potentials proposed the structures, r²SCAN+rVV10 converged them, and any other method is a single point on those. Energies have no zero-point terms. Each member has the fastest of its searched reactions, by transition-state theory at 250 °C and 10 Pa, so the sort can change along the series. A product can fall back until its by-product leaves, or until a further step uses it up, which is assumed to take a second. An H atom that splits off an arriving molecule on a metal is assumed not to return. The layer is one packing in a small periodic cell, on an ideal slab, and a missing molecule repeats in every cell. A real layer has a range of gaps, and boundaries and dirt, and can spread aside to make room. A co-reactant can also change it, as by hydrolysing a silane's remaining ligands. So these numbers don't say whether a real film grows. No barrier in a layer has been checked against a measurement. Forty cases on layers were searched again, from another seed and with twice the effort. In r²SCAN+rVV10, 76 bound states moved by 0.06 eV on average (5% of the binding), and three were lower by 0.2 to 0.9 eV. 126 reactions' tops moved by 0.15 eV (13% of their mean distance from the gas's level): 12 were lower by 0.2 to 1.3 eV, and 14 higher by 0.2 to 1.0. So the fastest rate at 250 °C moved over a hundredfold on 17 of 75 faces. Both searches share their potentials and their rules for sites, and can miss the same path. These are calculated steps on ideal slabs, and no forecast of whether or where a film grows, even where the methods agree. A rule that we built on such steps called 22 of 50 published cases of selective deposition rightly (44%), where always saying “no selectivity” gets 25."], "members": [{"member": "Hf(NMe₂)₄ [tetrakis(dimethylamido)hafnium]", "note": "[C₆H₅N]H* + Hf(NMe₂)₄ → [C₆H₅N]Hf(NMe₂)₃* + HNMe₂, where the inhibitor's group is in square brackets.", "r²SCAN+rVV10": 0.29, "rev-vdW-DF2": 0.53, "optB88-vdW": 0.2}, {"member": "HfCl₄ [hafnium tetrachloride]", "note": "[C₆H₅N]H* + HfCl₄ → [C₆H₅N]HfCl₃* + HCl, where the inhibitor's group is in square brackets.", "r²SCAN+rVV10": 0.27, "rev-vdW-DF2": 0.49, "optB88-vdW": 0.37}, {"member": "MoCl₅ [molybdenum pentachloride]", "note": "MoCl₅ → MoCl₄* + Cl*. It's taken to have no barrier, which DFT didn't test. Its product has a MoCl₄ with no bond to the face or the layer. Whether that would stay wasn't calculated."}, {"member": "Ru(EtCp)₂ [bis(ethylcyclopentadienyl)ruthenium]", "note": "Ru(EtCp)₂ → C₁₄H₁₇Ru* + H*, by C–H scission.", "r²SCAN+rVV10": 0.75, "rev-vdW-DF2": 0.85, "optB88-vdW": 0.67}, {"member": "Ru(tmm)(CO)₃ [tricarbonyl(trimethylenemethane)ruthenium]", "note": "Ru(tmm)(CO)₃ → C₇H₅O₃Ru* + H*, by C–H scission.", "r²SCAN+rVV10": 0.83, "rev-vdW-DF2": 1.09, "optB88-vdW": 1.09}], "agreement": {"margin": 0.1, "all methods": {"on_each_member's_sign": {"agree": 4, "disagree": 0}, "on_each_pair's_order": {"agree": 4, "disagree": 0, "too_close_to_tell": 2}}, "rev-vdW-DF2 against r²SCAN+rVV10": {"on_each_member's_sign": {"agree": 4, "disagree": 0}, "on_each_pair's_order": {"agree": 4, "disagree": 0, "too_close_to_tell": 2}, "mean_difference": 0.205, "mean_absolute_difference_as_percent_of_the_mean_size": 38.3, "mean_absolute_difference_in_changes_between_members_as_percent_of_their_mean_size": 23.4}, "optB88-vdW against r²SCAN+rVV10": {"on_each_member's_sign": {"agree": 4, "disagree": 0}, "on_each_pair's_order": {"agree": 4, "disagree": 0, "too_close_to_tell": 2}, "mean_difference": 0.0475, "mean_absolute_difference_as_percent_of_the_mean_size": 24.8, "mean_absolute_difference_in_changes_between_members_as_percent_of_their_mean_size": 57.5}}}, {"quantity": "the whole precursor's adsorption energy on the layer with one molecule missing, in eV", "methods_and_checks": ["Plane-wave PAW DFT on slabs in the DFT code. Learned potentials proposed the structures, r²SCAN+rVV10 converged them, and any other method is a single point on those. Energies have no zero-point terms. Each member has the fastest of its searched reactions, by transition-state theory at 250 °C and 10 Pa, so the sort can change along the series. A product can fall back until its by-product leaves, or until a further step uses it up, which is assumed to take a second. An H atom that splits off an arriving molecule on a metal is assumed not to return. The layer is one packing in a small periodic cell, on an ideal slab, and a missing molecule repeats in every cell. A real layer has a range of gaps, and boundaries and dirt, and can spread aside to make room. A co-reactant can also change it, as by hydrolysing a silane's remaining ligands. So these numbers don't say whether a real film grows. No barrier in a layer has been checked against a measurement. Forty cases on layers were searched again, from another seed and with twice the effort. In r²SCAN+rVV10, 76 bound states moved by 0.06 eV on average (5% of the binding), and three were lower by 0.2 to 0.9 eV. 126 reactions' tops moved by 0.15 eV (13% of their mean distance from the gas's level): 12 were lower by 0.2 to 1.3 eV, and 14 higher by 0.2 to 1.0. So the fastest rate at 250 °C moved over a hundredfold on 17 of 75 faces. Both searches share their potentials and their rules for sites, and can miss the same path. These are calculated steps on ideal slabs, and no forecast of whether or where a film grows, even where the methods agree. A rule that we built on such steps called 22 of 50 published cases of selective deposition rightly (44%), where always saying “no selectivity” gets 25."], "members": [{"member": "Hf(NMe₂)₄ [tetrakis(dimethylamido)hafnium]", "r²SCAN+rVV10": -0.89, "rev-vdW-DF2": -0.45, "optB88-vdW": -0.69}, {"member": "HfCl₄ [hafnium tetrachloride]", "r²SCAN+rVV10": -3.5, "rev-vdW-DF2": -2.94, "optB88-vdW": -3.02}, {"member": "MoCl₅ [molybdenum pentachloride]", "r²SCAN+rVV10": -7.59, "rev-vdW-DF2": -6.62, "optB88-vdW": -6.61}, {"member": "Ru(EtCp)₂ [bis(ethylcyclopentadienyl)ruthenium]", "r²SCAN+rVV10": -2.54, "rev-vdW-DF2": -2.04, "optB88-vdW": -2.18}, {"member": "Ru(tmm)(CO)₃ [tricarbonyl(trimethylenemethane)ruthenium]", "r²SCAN+rVV10": -5.86, "rev-vdW-DF2": -4.84, "optB88-vdW": -4.66}], "agreement": {"margin": 0.1, "all methods": {"on_each_member's_sign": {"agree": 5, "disagree": 0}, "on_each_pair's_order": {"agree": 10, "disagree": 0}}, "rev-vdW-DF2 against r²SCAN+rVV10": {"on_each_member's_sign": {"agree": 5, "disagree": 0}, "on_each_pair's_order": {"agree": 10, "disagree": 0}, "mean_difference": 0.698, "mean_absolute_difference_as_percent_of_the_mean_size": 17.1, "mean_absolute_difference_in_changes_between_members_as_percent_of_their_mean_size": 9.7}, "optB88-vdW against r²SCAN+rVV10": {"on_each_member's_sign": {"agree": 5, "disagree": 0}, "on_each_pair's_order": {"agree": 10, "disagree": 0}, "mean_difference": 0.644, "mean_absolute_difference_as_percent_of_the_mean_size": 15.8, "mean_absolute_difference_in_changes_between_members_as_percent_of_their_mean_size": 15.7}}}, {"quantity": "the energy of the fastest reaction's top on the layer with one molecule missing, from the reactants, in eV", "methods_and_checks": ["Plane-wave PAW DFT on slabs in the DFT code. Learned potentials proposed the structures, r²SCAN+rVV10 converged them, and any other method is a single point on those. Energies have no zero-point terms. Each member has the fastest of its searched reactions, by transition-state theory at 250 °C and 10 Pa, so the sort can change along the series. A product can fall back until its by-product leaves, or until a further step uses it up, which is assumed to take a second. An H atom that splits off an arriving molecule on a metal is assumed not to return. The layer is one packing in a small periodic cell, on an ideal slab, and a missing molecule repeats in every cell. A real layer has a range of gaps, and boundaries and dirt, and can spread aside to make room. A co-reactant can also change it, as by hydrolysing a silane's remaining ligands. So these numbers don't say whether a real film grows. No barrier in a layer has been checked against a measurement. Forty cases on layers were searched again, from another seed and with twice the effort. In r²SCAN+rVV10, 76 bound states moved by 0.06 eV on average (5% of the binding), and three were lower by 0.2 to 0.9 eV. 126 reactions' tops moved by 0.15 eV (13% of their mean distance from the gas's level): 12 were lower by 0.2 to 1.3 eV, and 14 higher by 0.2 to 1.0. So the fastest rate at 250 °C moved over a hundredfold on 17 of 75 faces. Both searches share their potentials and their rules for sites, and can miss the same path. These are calculated steps on ideal slabs, and no forecast of whether or where a film grows, even where the methods agree. A rule that we built on such steps called 22 of 50 published cases of selective deposition rightly (44%), where always saying “no selectivity” gets 25."], "members": [{"member": "Hf(NMe₂)₄ [tetrakis(dimethylamido)hafnium]", "note": "Hf(NMe₂)₄ → C₈H₂₃HfN₄* + H*, by C–H scission.", "r²SCAN+rVV10": -0.53, "rev-vdW-DF2": 0.04, "optB88-vdW": -0.05}, {"member": "HfCl₄ [hafnium tetrachloride]", "note": "HfCl₄ → HfCl₃* + Cl*.", "r²SCAN+rVV10": -2.99, "rev-vdW-DF2": -2.41, "optB88-vdW": -2.48}, {"member": "MoCl₅ [molybdenum pentachloride]", "note": "MoCl₅ → its products* (Mo–Cl parted). It's taken to have no barrier, which DFT didn't test."}, {"member": "Ru(EtCp)₂ [bis(ethylcyclopentadienyl)ruthenium]", "note": "No further reaction was searched, since in the learned potential the precursor reacts freely with the face itself. The products of scission of its Ru–EtCp bond didn't keep their bonds as DFT relaxed them."}, {"member": "Ru(tmm)(CO)₃ [tricarbonyl(trimethylenemethane)ruthenium]", "note": "Ru(tmm)(CO)₃ → C₇H₅O₃Ru* + H*, by C–H scission.", "r²SCAN+rVV10": -5.32, "rev-vdW-DF2": -4.28, "optB88-vdW": -4.05}], "agreement": {"margin": 0.1, "all methods": {"on_each_member's_sign": {"agree": 2, "disagree": 0, "too_close_to_tell": 1}, "on_each_pair's_order": {"agree": 3, "disagree": 0}}, "rev-vdW-DF2 against r²SCAN+rVV10": {"on_each_member's_sign": {"agree": 2, "disagree": 0, "too_close_to_tell": 1}, "on_each_pair's_order": {"agree": 3, "disagree": 0}, "mean_difference": 0.73, "mean_absolute_difference_as_percent_of_the_mean_size": 24.8, "mean_absolute_difference_in_changes_between_members_as_percent_of_their_mean_size": 9.8}, "optB88-vdW against r²SCAN+rVV10": {"on_each_member's_sign": {"agree": 2, "disagree": 0, "too_close_to_tell": 1}, "on_each_pair's_order": {"agree": 3, "disagree": 0}, "mean_difference": 0.753, "mean_absolute_difference_as_percent_of_the_mean_size": 25.6, "mean_absolute_difference_in_changes_between_members_as_percent_of_their_mean_size": 16.5}}}]}